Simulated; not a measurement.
{"reaction": "Sc(N(CH3)2)3 + Si2H6 → ScH(N(CH3)2)2 + CH3N(CH3)SiH2SiH3", "what": "Exchange of ligands in the gas: N(CH3)2 on Sc changes places with H on the Si of Si2H6.", "about": "One reaction of two uncharged molecules in the gas. The first is a precursor for atomic layer or chemical vapour deposition, a fragment of one or the product of its earlier exchanges, and the other a co-reactant, etchant, by-product or radical that it may meet. Such reactions run where doses overlap, and are only analogues of those on a surface. The reaction was listed by rule, so the same pair may react faster in another way, and its molecules may never have been made. Each is taken as a monomer, though some, such as BH3 and many of Al's, dimerise. Formulas show which atoms are joined, and no multiple bonds.", "method": {"program": "PySCF 2.15.1, in Gaussian basis sets with density fitting. Elements beyond Kr have scalar-relativistic core potentials, and lighter ones no relativity.", "search": "The learned potential OrbMol-v2 searched each molecule's shapes, conformers and spins. It sought the path from random guesses with the bonds half made, and by drawing the free molecules together, and followed each saddle down on both sides. Isomers of one complex are taken to interconvert freely.", "structures": "The lowest few forms of each molecule and the lowest path's saddles were relaxed in ωB97X-D3(BJ), in def2-TZVP with def2-SVP on C and H. So were that path's intermediates, and the reactants' complex and the deepest one where the potential binds them by over 34 kJ/mol, in one whole spin. That functional also gave the harmonic vibrations (by finite differences), the dipoles, the Mayer bond orders and the Hirshfeld charges, whose free atoms are spherical, spin-restricted Hartree–Fock ones.", "energies": "Single points on those structures in def2-TZVPD, with no counterpoise correction. ωB97M-V is the main method, and each molecule has the spin that is lowest in it. Open shells are unrestricted, and so is a singlet saddle, pair's complex or molecule with a partly filled d shell, where ωB97X-D3(BJ) finds that lower. Those states were tested for stability only in that functional, from which the others start. The d⁰ molecules of Cr, Ru and Os were tested too, unless a doubt says otherwise, but are taken as open shells only where all four functionals prefer that by 8 kJ/mol or more, since exact exchange favours it. Other singlet molecules are restricted and untested. r²SCAN has no exact exchange, and usually puts barriers too low. Spin–orbit coupling is left out, but for the levels of free O, OH and halogen atoms, which are from separate first-order PBE0 runs in our DFT code.", "thermal_terms": "Ideal gases at 1 bar, of rigid rotors with unscaled harmonic vibrations, each in one conformer. The entropy of modes under about 100 cm⁻¹ is damped by Grimme's formula. All the methods share these terms.", "rates": "Transition-state theory from the free reactants over each saddle, with Eckart's tunnelling. That is in series with their meeting, as hard spheres 5 Å across, and with the products' parting, by detailed balance with such a meeting (or for a single product, with its falling apart at kT/h). They're forward rates, in the limit of high pressure, with any complex in a steady state. An error of 10 kJ/mol changes one eightfold at 300 °C. The shared entropies' error can be tenfold too, and isn't in the spread."}, "known_errors": ["Against measurements on small molecules, ωB97M-V missed three of our five marks. Its reaction enthalpies are off by 7 kJ/mol on average (8%) in 27 cases with no transition metal, which passed, and by 20 (24%) in 14 with one, which missed. Its 16 rates of abstraction are off threefold on average, which passed. Its 12 other rates are off twentyfold, and their changes between like cases by 106%, which missed. The worst are its only two of transition metals: Ti(NMe2)4 with NH3 is ten million times too slow, for no known reason, and Fe(CO)4 with H2, which changes spin, 20,000 times too fast. Its 20 activation energies are off by 7 kJ/mol (42%), which missed. In that order CCSD(T), which lacks that Ti case, is off by 6%, 16%, elevenfold, eightfold and 21%. Four more cases have no calculated rate. Nearly all the rates are of silanes and germanes, and none is of Mo, W, Ru, Rh or Ir, nor of an exchange between centres, a silylation, an addition to an oxo or a transfer of O.", "In 47 random cases with a rate, most of them small, a separate search from other random starts gave one over ten times higher in 1 (2%), by 300,000 times, and over ten times lower in 2.", "DFT refines only the potential's lowest saddle for a stage, unless that fails. "], "molecules": {"Sc(N(CH3)2)3": {"spin": "singlet", "reacting_bonds": ["Sc–N 2.00 Å, order 0.88"], "charges_e": ["Sc +0.68"], "dipole_D": 0.02, "symmetry_number": 6}, "Si2H6": {"spin": "singlet", "reacting_bonds": ["Si–H 1.49 Å, order 0.95"], "charges_e": ["Si +0.20"], "dipole_D": 0.0, "symmetry_number": 6}, "ScH(N(CH3)2)2": {"spin": "singlet", "reacting_bonds": ["Sc–H 1.87 Å, order 0.95"], "charges_e": ["Sc +0.64"], "dipole_D": 1.93, "symmetry_number": 2}, "CH3N(CH3)SiH2SiH3": {"spin": "singlet", "reacting_bonds": ["Si–N 1.72 Å, order 1.12"], "charges_e": ["Si +0.26"], "dipole_D": 1.26, "symmetry_number": 1}}, "reaction_enthalpy_at_298_K_kJ_mol": {"ωB97M-V": 54.2, "PW6B95-D3(BJ)": 60.4, "PBE0-D3(BJ)": 60.2, "r²SCAN-D4": 64.9, "range": "10.7 kJ/mol, 18% of their mean size", "signs": "agree"}, "of_which_zero_point_kJ_mol": -1.5, "reaction_entropy_at_298_K_J_mol_K": 25.8, "ωB97M-V_reaction_free_energy_at_1_bar_kJ_mol": {"100 °C": 44.3, "200 °C": 41.4, "300 °C": 38.3, "400 °C": 35.2}, "paths": [{"whole_spin": "singlet", "tries": 140, "path": "The lowest found. A lower one may exist.", "stages": [{"saddle_between": "the reactants' complex and the products' complex, by descents on the potential, whose saddle is like this one", "imaginary_mode_cm-1": "77i", "enthalpy_over_the_free_reactants_at_298_K_kJ_mol": {"ωB97M-V": -20.7, "PW6B95-D3(BJ)": -25.6, "PBE0-D3(BJ)": -27.0, "r²SCAN-D4": -24.3, "range": "6.3 kJ/mol, 26% of their mean size", "signs": "agree"}, "of_which_zero_point_kJ_mol": 7.3, "entropy_at_298_K_J_mol_K": -169.3, "parting": ["Sc–N 2.08 Å, order 0.58", "Si–H 1.54 Å, order 0.67"], "forming": ["Sc–H 2.11 Å, order 0.27", "Si–N 2.30 Å, order 0.35"], "other_bonds_between_the_two": ["Sc–Si 2.88 Å, order 0.23"], "charge_on_the_first_reactants_atoms_e": 0.03, "structure_Å": "Sc 0.00 0.00 0.00; C 2.70 1.29 -0.35; H 3.01 2.25 0.11; H 3.62 0.75 -0.62; H 2.16 1.54 -1.28; N 1.85 0.52 0.54; C 2.51 0.23 1.80; H 3.46 -0.32 1.65; H 2.75 1.15 2.37; H 1.87 -0.40 2.44; C -1.56 -0.05 -2.65; H -1.54 0.76 -3.42; H -2.37 0.20 -1.95; H -1.84 -0.98 -3.17; N -0.30 -0.17 -1.96; C 0.79 -0.49 -2.86; H 0.97 0.31 -3.61; H 1.73 -0.63 -2.30; H 0.60 -1.43 -3.42; C -1.14 0.84 2.63; H -1.81 0.44 3.42; H -1.11 1.93 2.74; H -0.12 0.46 2.85; N -1.57 0.43 1.30; C -2.91 0.90 1.03; H -2.98 2.00 1.13; H -3.22 0.64 0.00; H -3.65 0.46 1.72; Si -1.69 -4.22 1.41; H -3.06 -4.81 1.48; H -0.94 -4.70 2.61; H -1.01 -4.78 0.21; Si -1.75 -1.86 1.33; H -0.22 -1.74 1.17; H -2.45 -1.52 2.60; H -2.41 -1.63 0.01"}], "lowest_complexes_found": [{"what": "the products' complex", "enthalpy_over_the_free_reactants_at_298_K_kJ_mol": {"ωB97M-V": -65.5, "PW6B95-D3(BJ)": -60.1, "PBE0-D3(BJ)": -60.3, "r²SCAN-D4": -53.1, "range": "12.4 kJ/mol, 21% of their mean size", "signs": "agree"}, "entropy_at_298_K_J_mol_K": -177.6, "parting": ["Sc–N 2.27 Å, order 0.31", "Si–H 2.65 Å, order 0.05"], "forming": ["Sc–H 1.90 Å, order 0.80", "Si–N 1.79 Å, order 0.87"], "charge_on_the_first_reactants_atoms_e": 0.12}, {"what": "the reactants' complex", "enthalpy_over_the_free_reactants_at_298_K_kJ_mol": {"ωB97M-V": -37.3, "PW6B95-D3(BJ)": -44.8, "PBE0-D3(BJ)": -39.7, "r²SCAN-D4": -40.1, "range": "7.5 kJ/mol, 19% of their mean size", "signs": "agree"}, "entropy_at_298_K_J_mol_K": -159.6, "parting": ["Sc–N 2.03 Å, order 0.80", "Si–H 1.51 Å, order 0.77"], "forming": ["Sc–H 2.15 Å, order 0.18", "Si–N 3.22 Å, order 0.00"], "other_bonds_between_the_two": ["Sc–Si 3.05 Å, order 0.20"], "charge_on_the_first_reactants_atoms_e": -0.12}]}], "rates": {"°C": [100, 200, 300, 400], "log10_rate_constant_cm3_per_molecule_and_s": {"ωB97M-V": [-15.7, -14.1, -13.4, -13.4], "PW6B95-D3(BJ)": [-16.6, -14.7, -13.6, -13.1], "PBE0-D3(BJ)": [-16.6, -14.7, -13.5, -13.1], "r²SCAN-D4": [-17.3, -15.2, -14.0, -13.3], "range": [1.6, 1.1, 0.6, 0.3]}, "ωB97M-V_log10_chance_per_collision": [-6.3, -4.6, -4.0, -4.0], "ωB97M-V_limited_at_300_°C_by": "a saddle", "ωB97M-V_tunnelling_factor_at_the_highest_saddle": [1.0, 1.0, 1.0, 1.0]}, "doubts": ["Some of these results are doubtful; see the notes after them."], "notes_on_the_results": {"doubts": ["Its highest saddle lies below the free reactants in electronic energy, where transition-state theory overstates the rate. No barrier was sought on the way into the complex before it."]}, "run_times": ["search over shapes, conformers and spins, with the learned potential OrbMol-v2 (28 atoms): 89 s on 16 vCPUs (AMD EPYC).", "ωB97X-D3(BJ) relaxations and vibrations, and single points in four functionals, in PySCF (28 atoms): 1,574 s on 16 vCPUs (AMD EPYC).", "search over shapes, conformers and spins, with the learned potential OrbMol-v2, 3 runs (8 to 20 atoms): 16 to 65 s each on 4 vCPUs (AMD EPYC, Intel Xeon).", "ωB97X-D3(BJ) relaxations and vibrations, and single points in four functionals, in PySCF (8 atoms): 60 s on 4 vCPUs (AMD EPYC).", "ωB97X-D3(BJ) relaxations and vibrations, and single points in four functionals, in PySCF, 2 runs (16 to 20 atoms): 372 to 1,076 s each on 8 vCPUs (AMD EPYC).", "search for a reaction's path, with the learned potential OrbMol-v2 (36 atoms): 3,361 s on 16 vCPUs (AMD EPYC).", "ωB97X-D3(BJ) saddle search and vibrations, and single points in four functionals, in PySCF (36 atoms): 3,938 s on 16 vCPUs (AMD EPYC).", "ωB97X-D3(BJ) relaxation of a complex, its vibrations, and single points in four functionals, in PySCF, 2 runs (36 atoms): 5,523 to 8,034 s each on 16 vCPUs (AMD EPYC, Intel Xeon)."]}